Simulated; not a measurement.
{"property": "nucleation of a metal on a surface: a small cluster, flat against heaped", "metal": "Bi", "atoms": 3, "substrate": "bare MgO(100)", "series": ["Bi clusters on bare MgO(100), by the number of atoms", "Clusters of 3 atoms on bare MgO(100), by the metal", "Clusters of 3 Bi atoms, by the substrate"], "slab": "The slab was cut from the bulk crystal, with 3 planes, of which the lowest is held. Its back is bare and relaxed. Its cell has 96 atoms.", "method": "Plane-wave PAW DFT, with a dipole correction, a 2×2 k-mesh shifted off Γ and 0.03 eV of Gaussian smearing, from which the energies are extrapolated to none. r²SCAN+rVV10 (cutoff 570 eV) chose the structures. PBEsol (510 eV) and rev-vdW-DF2 (510 eV) relaxed those again wherever they give a value, with no wider search. All are on r²SCAN+rVV10's lattice. In the DFT code each final energy had a search for lower electronic states with collinear spins, which doesn't try every magnetic order. There is no spin–orbit, zero-point or thermal term, and no vibrations were calculated. The free atom is in each method's lowest state, which needn't be the real atom's.", "search": "The learned potentials PET-MAD-S v1.6.0 and PET-OMat-S v1.0.0 (with D3) and a third one relaxed 370 random, grown and altered starts, and any that split or came within 4.3 Å of its periodic image was dropped. r²SCAN+rVV10 at 450 eV on a 1×1 k-mesh shifted off Γ began to relax 15 of their low structures, and went on with 8, of which 5 had the full settings. A potential also chose some of the relaxations' steps, but every structure here ends on DFT's own forces (at most 0.06 eV/Å, or 0.08 in the other relaxed methods).", "definitions": "A cluster is heaped if an atom sits on top of others, or stands over 1.2 Å above one and clearly further from the slab, so an upright one counts. Any other is called flat, and can be tilted, puckered or even three-dimensional. Either may be a saddle. One under which a bond of the slab has parted counts apart, as reacted. Reactions, alloying and defects weren't searched for. But for their difference, the energies are of the lower of flat and heaped, and a positive binding is a gain.", "known_errors": "This method missed our own marks against measurements. In r²SCAN+rVV10, dimers' binding on metals had a median error of 47% (0.09 eV; always guessing the measured median gives 34%), too strong in 6 of 14, with the right sign in 10 of 11 changes over 0.1 eV. Lone atoms' binding, nearly all on metals, had a median error of 26% (0.53 eV; always guessing the measured median gives 15%), too strong in 21 of 26, with the right sign in 48 of 62 changes over 0.1 eV. Whether the flat cluster of six is the lower gave the observed wetting in 50 of 59 pairs, and wrongly said 'wets' in 9 and 'does not wet' in 0, while guessing that metals alone are wetted gets 50. No nitride, silica or passivated face was among these. A search of twice the effort from another seed, on 25 random pairs of this sort, ended over 0.1 eV lower for 8 of 129 structures and as much higher for 1 (by at most 1.2 eV, or 11% of that one's binding against free atoms). It found 6 forms that the first hadn't, and missed 3. With a denser mesh (and a metal one layer thicker) or a wider sheet, the binding per atom of 12 clusters of four against free atoms moved by at most 0.09 eV (2%). Heaped less flat moved by at most 0.11 eV (10% of its mean size), but for one case whose new search missed the lowest heap, by 2.0 eV.", "note": "Its flat form's atoms differ in height by 0.8 Å, so that form isn't a level layer.", "energies_eV": {"heaped less flat, for the whole cluster (positive if flat is lower)": {"r²SCAN+rVV10": 0.48, "rev-vdW-DF2": 0.43}, "binding per atom, against lone adatoms": {"r²SCAN+rVV10": 1.42, "PBEsol": 1.58, "rev-vdW-DF2": 1.52}, "binding of the last atom, against a lone adatom": {"r²SCAN+rVV10": 2.17, "PBEsol": 2.28, "rev-vdW-DF2": 2.12}, "binding per atom, against free atoms": {"r²SCAN+rVV10": 1.83, "PBEsol": 2.12, "rev-vdW-DF2": 2.04}}, "agreement_on_the_sign": {"heaped less flat, for the whole cluster (positive if flat is lower)": "all 2 methods agree", "binding per atom, against lone adatoms": "all 3 methods agree"}, "changes_of_form": ["In PBEsol the heaped cluster became flat.", "Of the heaped structures that r²SCAN+rVV10 followed, 3 became flat. So the one that is given may be barely stable, or a saddle."], "structures_in_r²SCAN+rVV10": {"surface_cell_ang": [[11.87, 0.0], [0.0, 11.87]], "flat": {"shape": "planar", "raised_atoms": 0, "distances_between_neighbours_ang": [2.9, 2.91, 2.95], "each_atom's_nearest_in_the_slab_ang": ["Mg 3.43", "O 2.45", "Mg 3.48"], "heights_over_the_clean_slab's_highest_atom_but_H_ang": [3.42, 2.6, 3.37], "largest_move_of_a_slab_atom_but_H_ang": 0.15, "bader_charge_e": -0.13, "atoms'_Hirshfeld_moments_muB": [0.5, -0.1, 0.5], "moment_of_the_cell_muB": 1.0, "highest_filled_and_lowest_empty_level_on_the_mesh_from_the_vacuum_eV": [-4.19, -3.04], "binding_within_the_cluster_lifted_off_and_frozen_eV": 4.36, "binding_of_that_frozen_cluster_to_the_slab_eV": 1.13, "distance_to_its_periodic_image_ang": 9.0, "atoms_from_its_middle_ang": ["Bi -0.58 -1.56 0.29", "Bi 1.57 0.20 -0.53", "Bi -0.99 1.36 0.24"], "nearest_slab_atoms_ang": ["O 1.42 0.12 -2.98", "Mg 2.93 1.64 -3.17", "Mg 2.92 -1.41 -3.17"]}, "heaped": {"shape": "planar", "raised_atoms": 1, "distances_between_neighbours_ang": [2.89, 2.89, 3.01], "each_atom's_nearest_in_the_slab_ang": ["O 3.23", "O 3.24", "Mg 5.65"], "heights_over_the_clean_slab's_highest_atom_but_H_ang": [3.17, 3.18, 5.61], "largest_move_of_a_slab_atom_but_H_ang": 0.02, "bader_charge_e": -0.03, "atoms'_Hirshfeld_moments_muB": [0.7, 0.6, -0.4], "moment_of_the_cell_muB": 1.0, "highest_filled_and_lowest_empty_level_on_the_mesh_from_the_vacuum_eV": [-4.49, -3.46], "binding_within_the_cluster_lifted_off_and_frozen_eV": 4.39, "binding_of_that_frozen_cluster_to_the_slab_eV": 0.63, "distance_to_its_periodic_image_ang": 9.9, "atoms_from_its_middle_ang": ["Bi 1.02 1.11 -0.82", "Bi -1.19 -0.94 -0.81", "Bi 0.16 -0.17 1.63"], "nearest_slab_atoms_ang": ["O 1.35 1.63 -3.99", "O -1.63 -1.34 -3.99", "Mg -0.14 0.14 -4.01"]}}, "lone_adatom": {"binding_against_the_free_atom_eV": {"r²SCAN+rVV10": 0.41, "PBEsol": 0.54, "rev-vdW-DF2": 0.53}, "in_r²SCAN+rVV10": {"each_atom's_nearest_in_the_slab_ang": ["O 2.29"], "heights_over_the_clean_slab's_highest_atom_but_H_ang": [2.38], "largest_move_of_a_slab_atom_but_H_ang": 0.1, "bader_charge_e": -0.18, "atoms'_Hirshfeld_moments_muB": [0.8], "moment_of_the_cell_muB": 1.0, "highest_filled_and_lowest_empty_level_on_the_mesh_from_the_vacuum_eV": [-3.82, -3.15]}}, "free_atom's_unpaired_electrons": {"r²SCAN+rVV10": 3.0, "PBEsol": 3.0, "rev-vdW-DF2": 3.0, "HSE06+D3(BJ)": 3.0}, "clean_slab_in_r²SCAN+rVV10": {"band_edges_from_the_vacuum_on_a_2x2_mesh_through_Gamma_eV": [-5.46, -1.36]}, "other_runs": "Those of the lone adatom, the clean slab and the other references are in this pair's record of two atoms, and each smaller cluster's in its own.", "run_times": ["relaxations with a learned potential, and not DFT, 4 runs (99 atoms): 1 to 12 s each on one shared H100.", "search for a cluster's structures on the learned potential PET-MAD-S v1.6.0 (99 atoms): 449 s on 8 vCPUs (AMD EPYC).", "search for a cluster's structures on the learned potential PET-OMat-S v1.0.0 (99 atoms): 296 s on 8 vCPUs (Intel Xeon).", "r²SCAN+rVV10 points of a first look at a cluster, in the DFT code, 4 runs (99 atoms): 114 to 216 s each on 8 vCPUs (AMD EPYC, AMD EPYC 9755).", "r²SCAN+rVV10 points of a first look at a cluster (first steps chosen on PET-MAD-S v1.6.0, corrected to them), in the DFT code, 6 runs (99 atoms): 117 to 336 s each on 8 vCPUs (AMD EPYC, AMD EPYC 9755, Intel Xeon).", "r²SCAN+rVV10 points of a first look at a cluster (first steps chosen on PET-OMat-S v1.0.0, corrected to them), in the DFT code, 5 runs (99 atoms): 120 to 276 s each on 8 vCPUs (AMD EPYC, AMD EPYC 9755, Intel Xeon).", "r²SCAN+rVV10 points that relax a cluster (first steps chosen on PET-MAD-S v1.6.0, corrected to them), in the DFT code, 4 runs (99 atoms): 130 to 995 s each on 8 vCPUs (AMD EPYC, Intel Xeon).", "r²SCAN+rVV10 points that relax a cluster (first steps chosen on PET-OMat-S v1.0.0, corrected to them), in the DFT code, 3 runs (99 atoms): 128 to 182 s each on 8 vCPUs (AMD EPYC).", "r²SCAN+rVV10 points that relax a cluster, in the DFT code (99 atoms): 61 s on 8 vCPUs (AMD EPYC).", "r²SCAN+rVV10 points that relax a cluster, with the search for lower states (first steps chosen on PET-MAD-S v1.6.0, corrected to them), in the DFT code, 2 runs (99 atoms): 890 to 2,291 s each on 16 vCPUs (Intel Xeon).", "r²SCAN+rVV10 points that relax a cluster, with the search for lower states (first steps chosen on PET-OMat-S v1.0.0, corrected to them), in the DFT code, 2 runs (99 atoms): 362 to 1,026 s each on 16 vCPUs (AMD EPYC).", "r²SCAN+rVV10 points that relax a cluster, with the search for lower states, in the DFT code (99 atoms): 595 s on 16 vCPUs (Intel Xeon).", "PBEsol points that relax a cluster, with the search for lower states (first steps chosen on PET-OMat-S v1.0.0, corrected to them), in the DFT code (99 atoms): 151 s on 16 vCPUs (AMD EPYC).", "rev-vdW-DF2 points that relax a cluster, with the search for lower states (first steps chosen on PET-OMat-S v1.0.0, corrected to them), in the DFT code (99 atoms): 172 s on 16 vCPUs (AMD EPYC).", "r²SCAN+rVV10 single points of a cluster lifted off its slab, with the search for lower states, in the DFT code, 2 runs (3 atoms): 136 to 139 s each on 8 vCPUs (Intel Xeon).", "PBEsol points that relax a cluster, with the search for lower states, in the DFT code, 2 runs (99 atoms): 212 to 445 s each on 16 vCPUs (AMD EPYC).", "rev-vdW-DF2 points that relax a cluster, with the search for lower states, in the DFT code (99 atoms): 388 s on 16 vCPUs (Intel Xeon)."]}